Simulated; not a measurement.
{"material": "Pnma Ni₂Ge(101) on Fm-3m PbSe(111)", "family": "metals on semiconductors and insulators", "design": {"substrate": "PbSe", "film": "Ni2Ge", "fit": 1}, "method": "One abrupt interface between two stoichiometric slabs in vacuum, at 0 K, with the film strained to the substrate. Indices are on the axes of each space group's standard setting. Each crystal was relaxed beforehand in r²SCAN+rVV10 in VASP. The learned potential PET-MAD ranked its faces and endings, and with D3 chose the arrangement, and but for magnetic metals and some other magnets set the film's thinning and inner displacements and each slab's far face, which DFT holds as they are. r²SCAN+rVV10 in our DFT code (PAW, 480 eV, dipole correction) relaxed up to 6 Å on each side of the interface, and the same atoms of each slab alone, for up to three pairs of endings. The values are those of the pair with the highest work of separation less the cost of its two cuts, which is the potential's less what the bare slabs gain in DFT. Band edges are those of the unstrained bulk crystals in HSE06, plus any spin–orbit shift, lined up by the atoms' potentials in each slab's middle, and followed to the interface along any field there. The spin–orbit shifts of PbSe are HSE06's own, on that build. They're how far the whole zone's edges move, against the mean potential, when the coupling is turned on.", "check_against_measurements": {"summary": "The barriers were compared with published measurements on 249 pairs, whatever face was measured and with a pair's two barriers related by its measured gap, and were 0.45 eV off for electrons and 0.53 for holes (root mean square), with the largest misses on wide gaps. Their differences between two substrates under one metal beat predicting none, though for electrons only narrowly without the gaps of over 5 eV, but those between two metals on one substrate didn't: they were 0.44 eV off against 0.38, though 70% of those measured at 0.2 eV or more had the right sign. The works were compared with those of 62 pairs, mostly from liquid drops on ceramics or glass and then raised by 28% (the median by which the solid metals' calculated surface energies exceed their liquids' measured surface tensions), and were 0.76 J/m² too high on average, most of all on nitrides, SiC and diamond, and their differences were worse than predicting none (1.04 against 0.54 J/m²). The dipole is unchecked. Where two metals' barriers were calculated to differ by 0.65 eV or more, the measured difference was typically a third of that, so a ranking of metals is the calculation's, and may not hold in real contacts. The 25 electron barriers that were calculated at 0.6 eV or less, with 1.5 eV or more for holes, were 0.5 eV too low on average. About a fifth of the library was added after this comparison: most of its magnets, ordered alloys and semimetals, every crystal of over 24 atoms, and those with Pr, Nd or a noble gas. Eleven electron barriers with those metals, seven of them Cr's, were then 0.77 eV off, or 0.43 without Cr on BN, which was 2.2 eV too low. Three more were stopped unfinished.", "properties": {"electron barrier": {"bar": "missed, with an error in a change of substrate of 0.63 eV, against a bar of 0.40 and 1.31 for predicting no change", "least_change_taken_as_resolved": "0.65 eV"}, "hole barrier": {"bar": "missed, with an error in a change of substrate of 0.80 eV, against a bar of 0.40 and 1.71 for predicting no change", "least_change_taken_as_resolved": "0.8 eV"}}, "failed": {"a barrier's change between two metals on one substrate": "an error of 0.44 eV, against a bar of 0.40 and 0.38 for predicting no change", "work of separation": "an error in a change of 1.04 J/m², against a bar of 0.45 and 0.54 for predicting no change"}}, "known_limit": "Against measurements of liquid metals on crystals with a gap, this method's works of separation did worse than predicting no change. They are those of ideal, clean faces, and can be many times the measured ones, above all on diamond, SiC and nitrides. Our DFT code often warns that a k-mesh, which is shifted off Γ, lacks the crystal's symmetry. For 107 bulk crystals with that warning, the HSE06 gaps were within 0.1 eV of VASP's. Its effect on the slabs is untested.", "warnings": ["Nothing tests how far the two crystals would react in time, or whether this interface could be grown. Other faces, endings or oxygen contents can give very different values."], "caution": "Some of these results are doubtful; see the notes after them.", "substrate": {"formula": "PbSe", "space_group": "Fm-3m", "lattice_lengths_A": [6.145, 6.145, 6.145], "face": "(111)", "cells_in_the_ending": 2, "outer_planes_before_relaxing": "Pb, Se₂ at 1.8 Å", "on_the_relaxed_bare_face": "each element's outermost atom lies at a depth of 0.0 Å for Pb and 1.3 Å for Se", "hse06_gap_eV": 0.15, "r2scan_rvv10_gap_without_spin_orbit_coupling_eV": 0.57, "spin_orbit_coupling_included": true, "bare_ionisation_energy_eV": 4.08, "bare_electron_affinity_eV": 3.92}, "film": {"formula": "Ni2Ge", "space_group": "Pnma", "lattice_lengths_A": [5.055, 3.787, 7.165], "face": "(101)", "cells_in_the_ending": 1, "outer_planes_before_relaxing": "NiGe, Ni₂ at 0.5 Å, NiGe at 1.1 Å, NiGe at 2.1 Å", "on_the_relaxed_bare_face": "each element's outermost atom lies at a depth of 0.0 Å for Ni and 0.0 Å for Ge", "note": "The lattice lengths are the unstrained crystal's, and the bare levels the strained film's.", "bare_work_function_eV": 4.85}, "fit": "2 cells of Ni₂Ge(101) on 4 of PbSe(111), with [010] along [11-2], in 65.4 Å² and 128 atoms; the film is strained by −0.6% and −0.9% in the plane and +1.2% along its normal", "values": {"electron_barrier_eV": -0.08, "hole_barrier_eV": 0.23, "work_of_separation_J_per_m2": 1.04, "shortest_distance_across_A": 2.29, "interface_dipole_eV": 1.0}, "standard_errors": {"electron_barrier_eV": 0.08, "hole_barrier_eV": 0.08, "interface_dipole_eV": 0.08}, "definitions": {"electron_barrier_eV": "The substrate's conduction edge less the Fermi level.", "hole_barrier_eV": "The Fermi level less the substrate's valence edge.", "work_of_separation_J_per_m2": "The energy to part the interface into two relaxed slabs, with the film still strained.", "shortest_distance_across_A": "The shortest distance between an atom of the substrate and one of the film.", "interface_dipole_eV": "How far joining raises the film's levels against the substrate's, from where a common vacuum level puts them.", "standard_errors": "Rough allowances for tied endings, a field in a slab, charge in r²SCAN's bands or a semimetal's gap on the k-mesh. They aren't statistical, and leave out the method's own error."}, "search": ["the learned potential PET-MAD, with D3's dispersion, relaxed 32 placings of 2 pairs of endings, and has a work of separation of 1.09 J/m² for this one", "PbSe(111) is made neutral by a partly filled outer plane, and ends, before relaxing and in 2 cells of its face, in Pb, Se₂ at 1.8 Å", "Ni₂Ge ends, before relaxing and in one cell of its face, in NiGe, Ni₂ at 0.5 Å, NiGe at 1.1 Å, NiGe at 2.1 Å"], "other_endings": ["in the same DFT with Ni₂Ge ending in NiGe, Ni₂Ge at 0.8 Å, Ni at 1.2 Å, NiGe at 2.3 Å, which ranks 0.20 J/m² behind: electron barrier 0.13 eV, hole barrier 0.02 eV, dipole +0.87 eV and work of separation 0.69 J/m², with a bare work function of 4.92 eV for Ni₂Ge and Ni–Pb nearest across (its joined cell's furthest atom, of Pb, moved 0.70 Å; less sure, for charge in r²SCAN's own bands)"], "bonding": "shortest distance across 2.29 Å (Ni–Se, the film's atom first); contacts within 1.17 times their covalent radii and 0.7 Å of both atoms' shortest: Ni–Se 4.6 per nm² at 2.29–2.50 Å, Ge–Se 1.5 per nm² at 2.59 Å, Ni–Pb 7.6 per nm² at 2.69–2.90 Å", "structure": {"cell_A": [[-6.518, -3.763, 0.0], [4.345, -7.526, 0.0], [0.0, 0.0, 50.4]], "symbols": "Pb Se Se Pb Pb Se Se Pb Pb Se Se Pb Pb Se Se Pb Pb Se Se Pb Pb Se Se Pb Pb Se Se Pb Pb Se Se Pb Pb Se Se Pb Pb Se Se Pb Pb Se Se Pb Pb Se Se Pb Pb Se Se Pb Pb Se Se Pb Ni Ge Ni Ni Ni Ge Ge Ni Ni Ni Ge Ni Ni Ge Ni Ni Ni Ge Ge Ni Ni Ni Ge Ni Ni Ge Ni Ni Ni Ge Ge Ni Ni Ni Ge Ni Ni Ge Ni Ni Ni Ge Ge Ni Ni Ni Ge Ni Ni Ge Ni Ni Ni Ge Ge Ni Ni Ni Ge Ni Ni Ge Ni Ni Ni Ge Ge Ni Ni Ni Ge Ni", "substrate_atoms": 56, "positions_from_the_learned_potential_A": [[-0.1, -5.08, 6.63], [-2.11, -6.23, 8.13], [-0.09, -2.56, 8.01], [2.16, -3.78, 9.94], [-2.23, -3.79, 9.81], [0.05, -4.98, 11.7], [-4.4, -5.05, 11.63], [-2.17, -6.27, 13.44], [-0.0, -2.51, 13.44], [2.17, -3.76, 15.22], [-2.17, -3.76, 15.22], [-0.0, -5.02, 16.99], [-4.35, -5.02, 16.99], [-2.17, -6.27, 18.76], [-0.0, -2.51, 18.76], [2.17, -3.76, 20.54], [-2.17, -3.76, 20.54], [-0.0, -5.02, 22.31], [-4.35, -5.02, 22.31], [-2.17, -6.27, 24.09], [-0.0, -2.51, 24.09], [-4.22, -7.49, 25.96], [-2.21, -3.76, 25.73], [-0.0, -5.02, 27.68], [-4.33, -5.17, 27.69], [-2.19, -6.36, 29.31], [0.01, -2.5, 29.3], [-2.22, -3.79, 30.67], [-2.28, -1.32, 6.63], [0.06, -9.99, 8.13], [2.08, -6.32, 8.01], [-0.01, -0.01, 9.94], [-0.06, -7.55, 9.81], [2.23, -8.75, 11.7], [-2.22, -8.81, 11.63], [-0.0, -10.03, 13.44], [2.17, -6.27, 13.44], [-0.0, -0.0, 15.22], [-0.0, -7.53, 15.22], [2.17, -8.78, 16.99], [-2.17, -8.78, 16.99], [-0.0, -10.03, 18.76], [2.17, -6.27, 18.76], [-0.0, -0.0, 20.54], [-0.0, -7.53, 20.54], [2.17, -8.78, 22.31], [-2.17, -8.78, 22.31], [-4.35, -2.51, 24.09], [2.17, -6.27, 24.09], [-0.08, -0.05, 25.86], [0.02, -7.52, 25.7], [2.3, -8.68, 27.69], [-2.2, -8.8, 27.74], [-1.18, -10.48, 31.0], [2.2, -6.18, 29.21], [0.25, -7.74, 30.83], [-0.74, -3.39, 43.7], [-0.06, -8.35, 43.77], [0.98, -6.37, 43.32], [-1.57, -5.72, 43.37], [2.26, -8.6, 43.14], [-2.94, -3.35, 43.17], [0.03, -4.73, 41.97], [-0.72, -7.19, 41.55], [-1.16, -2.67, 41.31], [0.63, -9.54, 41.34], [1.59, -7.43, 41.11], [-1.91, -5.14, 40.69], [0.58, -5.69, 39.84], [-2.92, -3.38, 39.62], [-1.97, -1.28, 39.35], [-0.19, -8.12, 39.28], [-0.62, -3.58, 38.89], [-1.39, -6.05, 38.62], [1.5, -7.29, 37.81], [-3.6, -2.22, 37.54], [0.31, -5.23, 37.14], [-2.26, -4.51, 37.09], [-1.32, -2.4, 36.84], [-0.44, -7.67, 36.57], [2.02, -8.17, 35.7], [-1.43, -5.89, 35.37], [-0.54, -3.75, 35.08], [-3.11, -3.07, 35.1], [0.85, -6.14, 34.86], [0.02, -8.62, 34.41], [-1.4, -2.24, 33.42], [-2.18, -4.68, 33.3], [1.7, -7.68, 33.1], [-0.83, -6.83, 33.15], [0.09, -4.8, 32.63], [-3.63, -2.51, 32.58], [-4.0, -5.27, 43.7], [3.2, -6.46, 43.77], [-2.28, -8.26, 43.32], [1.69, -3.84, 43.37], [-1.0, -10.48, 43.14], [0.32, -1.47, 43.17], [-3.23, -6.61, 41.97], [2.54, -5.31, 41.55], [-4.42, -4.56, 41.31], [3.89, -7.66, 41.34], [-1.67, -9.31, 41.11], [1.35, -3.26, 40.69], [-2.68, -7.57, 39.84], [0.33, -1.5, 39.62], [-5.23, -3.16, 39.35], [3.07, -6.24, 39.28], [-3.88, -5.47, 38.89], [1.86, -4.16, 38.62], [-1.76, -9.17, 37.81], [-0.34, -0.34, 37.54], [-2.93, -7.14, 37.18], [0.98, -2.64, 37.08], [-4.57, -4.3, 36.86], [2.8, -5.79, 36.57], [-1.24, -10.08, 35.74], [1.78, -4.04, 35.35], [-3.72, -5.74, 35.24], [0.16, -1.19, 35.12], [-2.41, -8.02, 34.86], [3.38, -6.65, 34.39], [-4.54, -4.37, 33.57], [1.12, -2.8, 33.34], [-1.75, -9.16, 32.79], [2.3, -5.04, 33.09], [-3.07, -6.88, 32.64], [-0.09, -0.45, 32.65]], "relaxed_positions_A": [[-0.1, -5.08, 6.63], [-2.11, -6.23, 8.13], [-0.09, -2.56, 8.01], [2.16, -3.78, 9.94], [-2.23, -3.79, 9.81], [0.05, -4.98, 11.7], [-4.4, -5.05, 11.63], [-2.17, -6.27, 13.44], [0.0, -2.51, 13.44], [2.17, -3.76, 15.22], [-2.17, -3.76, 15.22], [0.0, -5.02, 16.99], [-4.35, -5.02, 16.99], [-2.17, -6.27, 18.76], [0.0, -2.51, 18.76], [2.17, -3.76, 20.54], [-2.17, -3.76, 20.54], [0.0, -5.02, 22.31], [-4.35, -5.02, 22.31], [-2.17, -6.27, 24.09], [0.0, -2.51, 24.09], [-4.28, -7.5, 26.06], [-2.17, -3.76, 25.77], [0.1, -4.98, 27.74], [-4.38, -5.1, 27.72], [-2.53, -6.53, 29.72], [0.04, -2.49, 29.33], [-2.34, -3.71, 30.48], [-2.28, -1.32, 6.63], [0.06, -9.99, 8.13], [2.08, -6.32, 8.01], [-0.01, -0.01, 9.94], [-0.06, -7.55, 9.81], [2.23, -8.75, 11.7], [-2.22, -8.81, 11.63], [0.0, -10.03, 13.44], [2.17, -6.27, 13.44], [0.0, 0.0, 15.22], [0.0, -7.53, 15.22], [2.17, -8.78, 16.99], [-2.17, -8.78, 16.99], [0.0, -10.03, 18.76], [2.17, -6.27, 18.76], [0.0, 0.0, 20.54], [0.0, -7.53, 20.54], [2.17, -8.78, 22.31], [-2.17, -8.78, 22.31], [-4.35, -2.51, 24.09], [2.17, -6.27, 24.09], [-0.06, -0.04, 25.97], [0.02, -7.5, 25.75], [2.25, -8.7, 27.7], [-2.16, -8.82, 27.76], [-1.16, -10.54, 30.93], [2.25, -6.16, 29.28], [0.26, -7.82, 30.66], [-0.73, -3.38, 43.6], [-0.05, -8.33, 43.67], [0.99, -6.36, 43.22], [-1.56, -5.71, 43.27], [2.27, -8.59, 43.04], [-2.93, -3.34, 43.07], [0.04, -4.72, 41.87], [-0.71, -7.18, 41.45], [-1.15, -2.66, 41.21], [0.64, -9.53, 41.24], [1.6, -7.41, 41.01], [-1.9, -5.13, 40.59], [0.59, -5.68, 39.74], [-2.91, -3.37, 39.52], [-1.96, -1.26, 39.25], [-0.18, -8.11, 39.18], [-0.61, -3.57, 38.79], [-1.38, -6.03, 38.52], [1.51, -7.28, 37.71], [-3.57, -2.24, 37.46], [0.34, -5.24, 37.04], [-2.24, -4.51, 36.97], [-1.31, -2.4, 36.7], [-0.43, -7.66, 36.45], [2.02, -8.14, 35.58], [-1.43, -5.88, 35.25], [-0.51, -3.75, 34.94], [-3.1, -3.04, 35.0], [0.86, -6.1, 34.7], [0.02, -8.61, 34.31], [-1.41, -2.25, 33.33], [-2.21, -4.73, 33.16], [1.68, -7.68, 32.96], [-0.82, -6.83, 33.01], [0.09, -4.77, 32.58], [-3.63, -2.49, 32.5], [-3.99, -5.26, 43.6], [3.21, -6.45, 43.67], [-2.27, -8.24, 43.22], [1.7, -3.83, 43.27], [-0.98, -10.47, 43.04], [0.33, -1.46, 43.07], [-3.22, -6.6, 41.87], [2.55, -5.3, 41.45], [-4.41, -4.54, 41.21], [3.9, -7.65, 41.24], [-1.66, -9.3, 41.01], [1.36, -3.25, 40.59], [-2.67, -7.56, 39.74], [0.34, -1.49, 39.52], [-5.22, -3.15, 39.25], [3.08, -6.22, 39.18], [-3.87, -5.45, 38.79], [1.87, -4.15, 38.52], [-1.75, -9.16, 37.71], [-0.32, -0.37, 37.46], [-2.91, -7.15, 37.07], [1.0, -2.64, 36.97], [-4.56, -4.28, 36.76], [2.83, -5.8, 36.45], [-1.24, -10.07, 35.62], [1.81, -4.02, 35.25], [-3.72, -5.7, 35.12], [0.14, -1.18, 35.0], [-2.39, -8.0, 34.72], [3.38, -6.65, 34.26], [-4.56, -4.33, 33.48], [1.23, -2.79, 33.22], [-1.75, -9.18, 32.67], [2.32, -5.0, 32.98], [-3.01, -6.92, 32.24], [-0.12, -0.49, 32.54]], "largest_force_eV_per_A": 0.04}, "notes_on_the_results": {"warnings": ["PbSe's bare levels, and so the dipole, are those of its partly filled plane, and may be far from a real surface's. So may the line-up, where the crystals hardly bond.", "Spin–orbit coupling may close or invert PbSe's gap, so its edges may be out by a few tenths of an eV.", "A negative barrier's size isn't reliable, since the edges were corrected after the charge had settled, and the k-mesh misses the band's extremum. It means that there is little or no barrier, and that the other is about the gap.", "The joined cell has rearranged, moving an atom of Se in PbSe by 2.0 Å, and another search could end elsewhere.", "The comparison with measurements had no search of the whole zone, and took every spin–orbit shift from r²SCAN, so it doesn't test how the edges of PbSe are found here."]}, "run_times": ["structure search with the learned potential PET-MAD and D3 (128 atoms): 226 s on 16 vCPUs (Intel Xeon).", "r²SCAN+rVV10 potentials and edges of a bulk crystal in our DFT code (2 atoms): 4 s on 16 vCPUs (AMD EPYC).", "HSE06 band edges of a bulk crystal in our DFT code (2 atoms): 6 s on 16 vCPUs (AMD EPYC).", "r²SCAN+rVV10 relaxation of a slab in our DFT code, 5 runs (56 to 128 atoms): 112 to 878 s each on 16 vCPUs (Intel Xeon).", "r²SCAN+rVV10 single point of a slab in our DFT code, 5 runs (56 to 128 atoms): 98 to 395 s each on 16 vCPUs (AMD EPYC, Intel Xeon).", "HSE06 band edges of PbSe, at listed points and over the zone, in our DFT code (2 atoms): 9 s on 16 vCPUs (Intel Xeon).", "HSE06 band edges of PbSe over the zone, without and with spin–orbit coupling, each started from r²SCAN, in our DFT code (2 atoms): 41 s on 16 vCPUs (Intel Xeon)."]}